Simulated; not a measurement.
{"series": "A film of a polar (Pca2₁) fluorite-type crystal (001), 8 cation planes thick, at the polar bulk's lattice, between Co-ended CoSi₂(001) electrodes, polarised upwards, with one O moved from the film's outermost layer into the electrode at the bottom face", "what_changes": "the film", "about": "These values are gathered from the members' own records, and the series may have further members that aren't given here. A pair of members is compared in the methods that have both. The methods disagree on it if two put it in opposite orders, each by more than any stated margin, and it's otherwise too close to tell if one is within that margin. Signs are counted likewise. A percentage is null where the mean size is within the margin. Agreement between methods doesn't show that they're right.", "quantities": [{"quantity": "the energy to make the defect, in eV", "methods_and_checks": ["Each is a shorted, periodic stack at 0 K, relaxed in r²SCAN+rVV10 in VASP from one domain, with interfaces that the learned potential PET-MAD proposed. The other methods are single points on that structure. The electrodes are strained onto the film, by amounts and in cells that can differ between members. An alloy is one ordered arrangement. A stack with an electrode of pure Fe, Co or Ni has collinear spin, and any other has no spin, even if it's magnetic. A defect can trade electrons with the electrodes, and a charged one is then a sheet of charge, which can cost more than a dilute one would. Against measurements of which electrode takes more oxygen from Hf₀.₅Zr₀.₅O₂, three of four pairs are in the right order, which just misses our mark. TiN rightly comes before RuO₂, Mo and Pt, but W wrongly comes after Pt, by 0.3 eV (9%). Faces of nearly the same energy can have very different barriers, and the search can miss a lower one. Between HfO₂, Hf₀.₅Zr₀.₅O₂ and ZrO₂ on one electrode, beyond the usual shift between those films, 30% of the barriers differed by over 0.25 eV (14% of their mean), and the worst by 2.5 eV, which can reverse the change on switching. So such a difference may come from the face that was found, and not from the film or electrode."], "members": [{"member": "HfO₂", "note": "There is one in 52 Å², and the emptied site is -1.3 Å above the bottom cation plane and the atom is -3.3 Å above the bottom cation plane. Its cell has 52 Å², with an electrode strained by up to 6%. It has doubts on a distorted electrode.", "r²SCAN+rVV10": 2.94, "PBEsol": 2.68, "LDA": 2.54, "RPBE": 3.1}, {"member": "Hf₀.₅Zr₀.₅O₂", "note": "There is one in 53 Å², and the emptied site is -1.3 Å above the bottom cation plane and the atom is -3.2 Å above the bottom cation plane. Its cell has 53 Å², with an electrode strained by up to 5%. It has doubts on a distorted electrode.", "r²SCAN+rVV10": 2.77, "PBEsol": 2.52, "LDA": 2.39, "RPBE": 2.95}, {"member": "ZrO₂", "note": "There is one in 53 Å², and the emptied site is -1.3 Å above the bottom cation plane and the atom is -3.2 Å above the bottom cation plane. Its cell has 53 Å², with an electrode strained by up to 5%. It has doubts on a distorted electrode.", "r²SCAN+rVV10": 2.55, "PBEsol": 2.33, "LDA": 2.18, "RPBE": 2.76}], "agreement": {"margin": 0.05, "all methods": {"on_each_member's_sign": {"agree": 3, "disagree": 0}, "on_each_pair's_order": {"agree": 3, "disagree": 0}}, "PBEsol against r²SCAN+rVV10": {"on_each_member's_sign": {"agree": 3, "disagree": 0}, "on_each_pair's_order": {"agree": 3, "disagree": 0}, "mean_difference": -0.243, "mean_absolute_difference_as_percent_of_the_mean_size": 8.8, "mean_absolute_difference_in_changes_between_members_as_percent_of_their_mean_size": 10.3}, "LDA against r²SCAN+rVV10": {"on_each_member's_sign": {"agree": 3, "disagree": 0}, "on_each_pair's_order": {"agree": 3, "disagree": 0}, "mean_difference": -0.383, "mean_absolute_difference_as_percent_of_the_mean_size": 13.9, "mean_absolute_difference_in_changes_between_members_as_percent_of_their_mean_size": 7.7}, "RPBE against r²SCAN+rVV10": {"on_each_member's_sign": {"agree": 3, "disagree": 0}, "on_each_pair's_order": {"agree": 3, "disagree": 0}, "mean_difference": 0.183, "mean_absolute_difference_as_percent_of_the_mean_size": 6.7, "mean_absolute_difference_in_changes_between_members_as_percent_of_their_mean_size": 12.8}}}]}